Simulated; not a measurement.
{"series": "Reactions with SiH2 in the gas: insertion, at a precursor's Cl", "what_changes": "the precursor, which may be a fragment of one or the product of its earlier exchanges, and may never have been made", "about": "These values are gathered from the members' own records, and the series may have further members that aren't given here. A pair of members is compared in the methods that have both. The methods disagree on it if two put it in opposite orders, each by more than any stated margin, and it's otherwise too close to tell if one is within that margin. Signs are counted likewise. A percentage is null where the mean size is within the margin. Agreement between methods doesn't show that they're right.", "quantities": [{"quantity": "the reaction's enthalpy at 298 K, in kJ/mol", "methods_and_checks": ["Single points in def2-TZVPD in PySCF, on ωB97X-D3(BJ) structures (or in a few cases ωB97X-V's) that the learned potential OrbMol-v2 proposed, with harmonic thermal terms. Each is one reaction of free molecules in the gas, which was listed by rule, and the pair may react faster in another way. Against measurements on small molecules, ωB97M-V missed three of our five marks. Its reaction enthalpies are off by 7 kJ/mol on average (8%) in 27 cases with no transition metal, which passed, and by 20 (24%) in 14 with one, which missed. Its 16 rates of abstraction are off threefold on average, which passed. Its 12 other rates are off twentyfold, and their changes between like cases by 106%, which missed. The worst are its only two of transition metals: Ti(NMe2)4 with NH3 is ten million times too slow, for no known reason, and Fe(CO)4 with H2, which changes spin, 20,000 times too fast. Its 20 activation energies are off by 7 kJ/mol (42%), which missed. In that order CCSD(T), which lacks that Ti case, is off by 6%, 16%, elevenfold, eightfold and 21%. Four more cases have no calculated rate. Nearly all the rates are of silanes and germanes, and none is of Mo, W, Ru, Rh or Ir, nor of an exchange between centres, a silylation, an addition to an oxo or a transfer of O."], "members": [{"member": "Al(CH3)2Cl + SiH2 → Al(SiH2Cl)(CH3)2", "note": "Its own record has doubts.", "ωB97M-V": -134.2, "PW6B95-D3(BJ)": -150.6, "PBE0-D3(BJ)": -165.2, "r²SCAN-D4": -163.8}, {"member": "AlCl3 + SiH2 → Al(SiH2Cl)Cl2", "note": "Its own record has doubts.", "ωB97M-V": -160.0, "PW6B95-D3(BJ)": -176.9, "PBE0-D3(BJ)": -191.2, "r²SCAN-D4": -188.6}, {"member": "BCl3 + SiH2 → BCl2SiH2Cl", "note": "Its own record has doubts.", "ωB97M-V": -218.6, "PW6B95-D3(BJ)": -229.3, "PBE0-D3(BJ)": -240.4, "r²SCAN-D4": -245.4}, {"member": "Co(tmeda)Cl2 + SiH2 → Co(SiH2Cl)(tmeda)Cl (tmeda is tetramethylethylenediamine, C6H16N2) (Co(tmeda)Cl2 as a quartet) (Co(SiH2Cl)(tmeda)Cl as a quartet)", "note": "Its own record has doubts.", "ωB97M-V": -184.0, "PW6B95-D3(BJ)": -194.3, "PBE0-D3(BJ)": -207.5, "r²SCAN-D4": -218.7}, {"member": "CoCl2 + SiH2 → Co(SiH2Cl)Cl (CoCl2 as a quartet) (Co(SiH2Cl)Cl as a quartet)", "note": "Its own record has doubts.", "ωB97M-V": -169.2, "PW6B95-D3(BJ)": -187.1, "PBE0-D3(BJ)": -195.7, "r²SCAN-D4": -203.9}, {"member": "CrO2Cl2 + SiH2 → CrO2(SiH2Cl)Cl", "note": "Its own record has doubts.", "ωB97M-V": -290.0, "PW6B95-D3(BJ)": -283.6, "PBE0-D3(BJ)": -287.7, "r²SCAN-D4": -267.3}, {"member": "CuCl + SiH2 → Cu(SiH2Cl)", "note": "Its own record has doubts.", "ωB97M-V": -246.3, "PW6B95-D3(BJ)": -263.1, "PBE0-D3(BJ)": -273.1, "r²SCAN-D4": -288.7}, {"member": "GeCl4 + SiH2 → GeCl3SiH2Cl", "note": "Its own record has doubts.", "ωB97M-V": -267.9, "PW6B95-D3(BJ)": -280.9, "PBE0-D3(BJ)": -292.3, "r²SCAN-D4": -296.7}, {"member": "HfCl4 + SiH2 → Hf(SiH2Cl)Cl3", "note": "Its own record has doubts.", "ωB97M-V": -120.3, "PW6B95-D3(BJ)": -134.3, "PBE0-D3(BJ)": -142.3, "r²SCAN-D4": -141.6}, {"member": "InCl3 + SiH2 → In(SiH2Cl)Cl2", "note": "Its own record has doubts.", "ωB97M-V": -247.4, "PW6B95-D3(BJ)": -259.6, "PBE0-D3(BJ)": -271.3, "r²SCAN-D4": -275.7}, {"member": "IrCl(CO)3 + SiH2 → Ir(SiH2Cl)(CO)3", "note": "Its own record has doubts.", "ωB97M-V": -282.6, "PW6B95-D3(BJ)": -291.1, "PBE0-D3(BJ)": -304.3, "r²SCAN-D4": -307.8}, {"member": "IrCl3 + SiH2 → Ir(SiH2Cl)Cl2 (IrCl3 as a triplet) (Ir(SiH2Cl)Cl2 as a triplet)", "note": "Its own record has doubts.", "ωB97M-V": -409.1, "PW6B95-D3(BJ)": -411.7, "PBE0-D3(BJ)": -420.8, "r²SCAN-D4": -424.7}, {"member": "Mo((CH3)3CN)2Cl2 + SiH2 → Mo((CH3)3CN)2(SiH2Cl)Cl", "note": "Its own record has doubts.", "ωB97M-V": -228.1, "PW6B95-D3(BJ)": -235.0, "PBE0-D3(BJ)": -243.0, "r²SCAN-D4": -237.0}, {"member": "MoCl4 + SiH2 → Mo(SiH2Cl)Cl3 (MoCl4 as a triplet) (Mo(SiH2Cl)Cl3 as a triplet)", "note": "Its own record has doubts.", "ωB97M-V": -238.5, "PW6B95-D3(BJ)": -242.3, "PBE0-D3(BJ)": -254.7, "r²SCAN-D4": -252.9}, {"member": "MoCl5 + SiH2 → Mo(SiH2Cl)Cl4", "note": "Its own record has doubts.", "ωB97M-V": -294.5, "PW6B95-D3(BJ)": -295.8, "PBE0-D3(BJ)": -300.3, "r²SCAN-D4": -287.1}, {"member": "MoCp2Cl2 + SiH2 → Mo(SiH2Cl)Cp2Cl (Cp is cyclopentadienyl, C5H5)", "note": "Its own record has doubts.", "ωB97M-V": -328.9, "PW6B95-D3(BJ)": -339.9, "PBE0-D3(BJ)": -352.4, "r²SCAN-D4": -343.1}, {"member": "MoO2Cl2 + SiH2 → MoO2(SiH2Cl)Cl", "note": "Its own record has doubts.", "ωB97M-V": -201.5, "PW6B95-D3(BJ)": -207.7, "PBE0-D3(BJ)": -217.3, "r²SCAN-D4": -211.9}, {"member": "MoOCl3 + SiH2 → MoO(SiH2Cl)Cl2", "note": "Its own record has doubts.", "ωB97M-V": -255.9, "PW6B95-D3(BJ)": -260.4, "PBE0-D3(BJ)": -271.5, "r²SCAN-D4": -267.4}, {"member": "MoOCl4 + SiH2 → MoO(SiH2Cl)Cl3", "note": "Its own record has doubts.", "ωB97M-V": -299.4, "PW6B95-D3(BJ)": -296.0, "PBE0-D3(BJ)": -303.7, "r²SCAN-D4": -287.4}, {"member": "Nb(CH3)3Cl2 + SiH2 → Nb(SiH2Cl)(CH3)3Cl", "note": "Its own record has doubts.", "ωB97M-V": -169.9, "PW6B95-D3(BJ)": -180.5, "PBE0-D3(BJ)": -187.1, "r²SCAN-D4": -180.6}, {"member": "NbCl5 + SiH2 → Nb(SiH2Cl)Cl4", "note": "Its own record has doubts.", "ωB97M-V": -227.8, "PW6B95-D3(BJ)": -234.7, "PBE0-D3(BJ)": -239.9, "r²SCAN-D4": -230.7}, {"member": "Ni(tmeda)Cl2 + SiH2 → Ni(SiH2Cl)(tmeda)Cl (tmeda is tetramethylethylenediamine, C6H16N2) (Ni(tmeda)Cl2 as a triplet)", "note": "Its own record has doubts.", "ωB97M-V": -199.3, "PW6B95-D3(BJ)": -216.3, "PBE0-D3(BJ)": -220.5, "r²SCAN-D4": -253.6}, {"member": "NiCl2 + SiH2 → Ni(SiH2Cl)Cl (NiCl2 as a triplet)", "note": "Its own record has doubts.", "ωB97M-V": -214.7, "PW6B95-D3(BJ)": -226.5, "PBE0-D3(BJ)": -226.6, "r²SCAN-D4": -256.3}, {"member": "PtCl2(CO)2 + SiH2 → Pt(SiH2Cl)Cl(CO)2", "note": "Its own record has doubts.", "ωB97M-V": -349.7, "PW6B95-D3(BJ)": -352.0, "PBE0-D3(BJ)": -358.0, "r²SCAN-D4": -357.0}, {"member": "ReCl5 + SiH2 → Re(SiH2Cl)Cl4 (ReCl5 as a triplet) (Re(SiH2Cl)Cl4 as a triplet)", "note": "Its own record has doubts.", "ωB97M-V": -285.2, "PW6B95-D3(BJ)": -290.6, "PBE0-D3(BJ)": -295.6, "r²SCAN-D4": -290.6}, {"member": "RhCl(CO)2 + SiH2 → Rh(SiH2Cl)(CO)2", "note": "Its own record has doubts.", "ωB97M-V": -301.9, "PW6B95-D3(BJ)": -310.0, "PBE0-D3(BJ)": -315.3, "r²SCAN-D4": -319.3}, {"member": "RhCl(PF3)2 + SiH2 → Rh(SiH2Cl)(PF3)2", "note": "Its own record has doubts.", "ωB97M-V": -283.6, "PW6B95-D3(BJ)": -295.6, "PBE0-D3(BJ)": -302.7, "r²SCAN-D4": -303.6}, {"member": "RhCl3 + SiH2 → Rh(SiH2Cl)Cl2 (Rh(SiH2Cl)Cl2 as a triplet)", "note": "Its own record has doubts.", "ωB97M-V": -409.5, "PW6B95-D3(BJ)": -413.8, "PBE0-D3(BJ)": -427.0, "r²SCAN-D4": -423.9}, {"member": "RuCl2(CO)3 + SiH2 → Ru(SiH2Cl)Cl(CO)3", "note": "Its own record has doubts.", "ωB97M-V": -359.0, "PW6B95-D3(BJ)": -366.5, "PBE0-D3(BJ)": -374.6, "r²SCAN-D4": -371.7}, {"member": "RuCl4 + SiH2 → Ru(SiH2Cl)Cl3 (Ru(SiH2Cl)Cl3 as a triplet)", "note": "Its own record has doubts.", "ωB97M-V": -367.1, "PW6B95-D3(BJ)": -369.2, "PBE0-D3(BJ)": -384.5, "r²SCAN-D4": -379.9}, {"member": "ScCl3 + SiH2 → Sc(SiH2Cl)Cl2", "note": "Its own record has doubts.", "ωB97M-V": -159.2, "PW6B95-D3(BJ)": -171.6, "PBE0-D3(BJ)": -180.0, "r²SCAN-D4": -181.9}, {"member": "ScCp2Cl + SiH2 → Sc(SiH2Cl)Cp2 (Cp is cyclopentadienyl, C5H5)", "note": "Its own record has doubts.", "ωB97M-V": -163.0, "PW6B95-D3(BJ)": -179.4, "PBE0-D3(BJ)": -184.9, "r²SCAN-D4": -185.4}, {"member": "SiCl(CH3)3 + SiH2 → CH3Si(CH3)2SiH2Cl", "note": "Its own record has doubts.", "ωB97M-V": -190.4, "PW6B95-D3(BJ)": -206.7, "PBE0-D3(BJ)": -220.8, "r²SCAN-D4": -221.8}, {"member": "SiCl4 + SiH2 → SiH2ClSiCl3", "note": "Its own record has doubts.", "ωB97M-V": -216.0, "PW6B95-D3(BJ)": -232.4, "PBE0-D3(BJ)": -246.1, "r²SCAN-D4": -247.3}, {"member": "SiH2Cl2 + SiH2 → SiH2ClSiH2Cl", "note": "Its own record has doubts.", "ωB97M-V": -208.0, "PW6B95-D3(BJ)": -223.3, "PBE0-D3(BJ)": -237.4, "r²SCAN-D4": -239.3}, {"member": "SiHCl3 + SiH2 → SiH2ClSiHCl2", "note": "Its own record has doubts.", "ωB97M-V": -207.0, "PW6B95-D3(BJ)": -222.9, "PBE0-D3(BJ)": -236.8, "r²SCAN-D4": -237.9}, {"member": "SnCl4 + SiH2 → Sn(SiH2Cl)Cl3", "note": "Its own record has doubts.", "ωB97M-V": -268.5, "PW6B95-D3(BJ)": -281.4, "PBE0-D3(BJ)": -293.3, "r²SCAN-D4": -296.4}, {"member": "Ta(CH3)3Cl2 + SiH2 → Ta(SiH2Cl)(CH3)3Cl", "note": "Its own record has doubts.", "ωB97M-V": -147.9, "PW6B95-D3(BJ)": -160.1, "PBE0-D3(BJ)": -166.5, "r²SCAN-D4": -161.9}, {"member": "TaCl5 + SiH2 → Ta(SiH2Cl)Cl4", "note": "Its own record has doubts.", "ωB97M-V": -198.2, "PW6B95-D3(BJ)": -209.9, "PBE0-D3(BJ)": -215.7, "r²SCAN-D4": -210.9}, {"member": "Ti(CH3)Cl3 + SiH2 → Ti(SiH2Cl)(CH3)Cl2", "note": "Its own record has doubts.", "ωB97M-V": -131.8, "PW6B95-D3(BJ)": -136.0, "PBE0-D3(BJ)": -145.8, "r²SCAN-D4": -137.1}, {"member": "Ti(N(CH3)2)2Cl2 + SiH2 → Ti(N(CH3)2)2(SiH2Cl)Cl", "note": "Its own record has doubts.", "ωB97M-V": -147.1, "PW6B95-D3(BJ)": -155.8, "PBE0-D3(BJ)": -167.8, "r²SCAN-D4": -161.7}, {"member": "TiCl4 + SiH2 → Ti(SiH2Cl)Cl3", "note": "Its own record has doubts.", "ωB97M-V": -163.3, "PW6B95-D3(BJ)": -165.5, "PBE0-D3(BJ)": -174.0, "r²SCAN-D4": -164.3}, {"member": "TiCpCl3 + SiH2 → Ti(SiH2Cl)CpCl2 (Cp is cyclopentadienyl, C5H5)", "note": "Its own record has doubts.", "ωB97M-V": -193.0, "PW6B95-D3(BJ)": -196.1, "PBE0-D3(BJ)": -205.7, "r²SCAN-D4": -196.2}, {"member": "VCl4 + SiH2 → V(SiH2Cl)Cl3", "note": "Its own record has doubts.", "ωB97M-V": -219.9, "PW6B95-D3(BJ)": -218.6, "PBE0-D3(BJ)": -226.5, "r²SCAN-D4": -213.7}, {"member": "VOCl3 + SiH2 → VO(SiH2Cl)Cl2", "note": "Its own record has doubts.", "ωB97M-V": -225.6, "PW6B95-D3(BJ)": -222.2, "PBE0-D3(BJ)": -228.2, "r²SCAN-D4": -213.2}, {"member": "WCl5 + SiH2 → W(SiH2Cl)Cl4", "note": "Its own record has doubts.", "ωB97M-V": -251.8, "PW6B95-D3(BJ)": -259.4, "PBE0-D3(BJ)": -265.4, "r²SCAN-D4": -258.5}, {"member": "WO2Cl2 + SiH2 → WO2(SiH2Cl)Cl", "note": "Its own record has doubts.", "ωB97M-V": -194.1, "PW6B95-D3(BJ)": -202.0, "PBE0-D3(BJ)": -212.3, "r²SCAN-D4": -209.0}, {"member": "WOCl4 + SiH2 → WO(SiH2Cl)Cl3", "note": "Its own record has doubts.", "ωB97M-V": -252.4, "PW6B95-D3(BJ)": -255.9, "PBE0-D3(BJ)": -265.4, "r²SCAN-D4": -257.5}, {"member": "YCl3 + SiH2 → Y(SiH2Cl)Cl2", "note": "Its own record has doubts.", "ωB97M-V": -154.7, "PW6B95-D3(BJ)": -168.0, "PBE0-D3(BJ)": -176.3, "r²SCAN-D4": -177.3}, {"member": "ZnCl2 + SiH2 → Zn(SiH2Cl)Cl", "note": "Its own record has doubts.", "ωB97M-V": -220.4, "PW6B95-D3(BJ)": -231.4, "PBE0-D3(BJ)": -242.6, "r²SCAN-D4": -248.3}, {"member": "ZrCl4 + SiH2 → Zr(SiH2Cl)Cl3", "note": "Its own record has doubts.", "ωB97M-V": -126.0, "PW6B95-D3(BJ)": -139.3, "PBE0-D3(BJ)": -147.2, "r²SCAN-D4": -146.1}], "agreement": {"margin": 4.0, "all methods": {"on_each_member's_sign": {"agree": 51, "disagree": 0}, "on_each_pair's_order": {"agree": 1133, "disagree": 74, "too_close_to_tell": 68}}, "PW6B95-D3(BJ) against ωB97M-V": {"on_each_member's_sign": {"agree": 51, "disagree": 0}, "on_each_pair's_order": {"agree": 1197, "disagree": 12, "too_close_to_tell": 66}, "mean_difference": -8.84, "mean_absolute_difference_as_percent_of_the_mean_size": 4.1, "mean_absolute_difference_in_changes_between_members_as_percent_of_their_mean_size": 8.6}, "PBE0-D3(BJ) against ωB97M-V": {"on_each_member's_sign": {"agree": 51, "disagree": 0}, "on_each_pair's_order": {"agree": 1186, "disagree": 22, "too_close_to_tell": 67}, "mean_difference": -18.1, "mean_absolute_difference_as_percent_of_the_mean_size": 7.9, "mean_absolute_difference_in_changes_between_members_as_percent_of_their_mean_size": 10.9}, "r²SCAN-D4 against ωB97M-V": {"on_each_member's_sign": {"agree": 51, "disagree": 0}, "on_each_pair's_order": {"agree": 1141, "disagree": 69, "too_close_to_tell": 65}, "mean_difference": -16.9, "mean_absolute_difference_as_percent_of_the_mean_size": 8.3, "mean_absolute_difference_in_changes_between_members_as_percent_of_their_mean_size": 20.9}}}, {"quantity": "the enthalpy of the fastest path's highest saddle over the free reactants at 298 K, in kJ/mol", "methods_and_checks": ["Single points in def2-TZVPD in PySCF, on ωB97X-D3(BJ) structures (or in a few cases ωB97X-V's) that the learned potential OrbMol-v2 proposed, with harmonic thermal terms. Each is one reaction of free molecules in the gas, which was listed by rule, and the pair may react faster in another way. Against measurements on small molecules, ωB97M-V missed three of our five marks. Its reaction enthalpies are off by 7 kJ/mol on average (8%) in 27 cases with no transition metal, which passed, and by 20 (24%) in 14 with one, which missed. Its 16 rates of abstraction are off threefold on average, which passed. Its 12 other rates are off twentyfold, and their changes between like cases by 106%, which missed. The worst are its only two of transition metals: Ti(NMe2)4 with NH3 is ten million times too slow, for no known reason, and Fe(CO)4 with H2, which changes spin, 20,000 times too fast. Its 20 activation energies are off by 7 kJ/mol (42%), which missed. In that order CCSD(T), which lacks that Ti case, is off by 6%, 16%, elevenfold, eightfold and 21%. Four more cases have no calculated rate. Nearly all the rates are of silanes and germanes, and none is of Mo, W, Ru, Rh or Ir, nor of an exchange between centres, a silylation, an addition to an oxo or a transfer of O."], "members": [{"member": "Al(CH3)2Cl + SiH2 → Al(SiH2Cl)(CH3)2", "note": "Its own record has doubts.", "ωB97M-V": -134.6, "PW6B95-D3(BJ)": -150.6, "PBE0-D3(BJ)": -164.5, "r²SCAN-D4": -164.2}, {"member": "MoCp2Cl2 + SiH2 → Mo(SiH2Cl)Cp2Cl (Cp is cyclopentadienyl, C5H5)", "note": "Its own record has doubts.", "ωB97M-V": -25.1, "PW6B95-D3(BJ)": -51.4, "PBE0-D3(BJ)": -56.1, "r²SCAN-D4": -61.4}, {"member": "MoOCl3 + SiH2 → MoO(SiH2Cl)Cl2", "note": "Its own record has doubts.", "ωB97M-V": -219.1, "PW6B95-D3(BJ)": -226.8, "PBE0-D3(BJ)": -234.7, "r²SCAN-D4": -232.1}, {"member": "RhCl3 + SiH2 → Rh(SiH2Cl)Cl2 (Rh(SiH2Cl)Cl2 as a triplet)", "note": "Its own record has doubts.", "ωB97M-V": -404.9, "PW6B95-D3(BJ)": -407.2, "PBE0-D3(BJ)": -414.6, "r²SCAN-D4": -412.4}, {"member": "SiCl(CH3)3 + SiH2 → CH3Si(CH3)2SiH2Cl", "note": "Its own record has doubts.", "ωB97M-V": -5.7, "PW6B95-D3(BJ)": -21.8, "PBE0-D3(BJ)": -29.7, "r²SCAN-D4": -31.6}, {"member": "SiCl4 + SiH2 → SiH2ClSiCl3", "note": "Its own record has doubts.", "ωB97M-V": -5.1, "PW6B95-D3(BJ)": -19.7, "PBE0-D3(BJ)": -26.2, "r²SCAN-D4": -24.1}, {"member": "SiH2Cl2 + SiH2 → SiH2ClSiH2Cl", "note": "Its own record has doubts.", "ωB97M-V": -31.3, "PW6B95-D3(BJ)": -48.3, "PBE0-D3(BJ)": -56.8, "r²SCAN-D4": -57.9}, {"member": "SiHCl3 + SiH2 → SiH2ClSiHCl2", "note": "Its own record has doubts.", "ωB97M-V": -17.6, "PW6B95-D3(BJ)": -33.3, "PBE0-D3(BJ)": -41.1, "r²SCAN-D4": -41.1}, {"member": "Ti(CH3)Cl3 + SiH2 → Ti(SiH2Cl)(CH3)Cl2", "note": "Its own record has doubts.", "ωB97M-V": -130.6, "PW6B95-D3(BJ)": -136.9, "PBE0-D3(BJ)": -145.5, "r²SCAN-D4": -138.7}, {"member": "VOCl3 + SiH2 → VO(SiH2Cl)Cl2", "note": "Its own record has doubts.", "ωB97M-V": -24.9, "PW6B95-D3(BJ)": -36.6, "PBE0-D3(BJ)": -39.9, "r²SCAN-D4": -45.3}], "agreement": {"margin": 4.0, "all methods": {"on_each_member's_sign": {"agree": 10, "disagree": 0}, "on_each_pair's_order": {"agree": 40, "disagree": 0, "too_close_to_tell": 5}}, "PW6B95-D3(BJ) against ωB97M-V": {"on_each_member's_sign": {"agree": 10, "disagree": 0}, "on_each_pair's_order": {"agree": 40, "disagree": 0, "too_close_to_tell": 5}, "mean_difference": -13.4, "mean_absolute_difference_as_percent_of_the_mean_size": 13.4, "mean_absolute_difference_in_changes_between_members_as_percent_of_their_mean_size": 5.8}, "PBE0-D3(BJ) against ωB97M-V": {"on_each_member's_sign": {"agree": 10, "disagree": 0}, "on_each_pair's_order": {"agree": 40, "disagree": 0, "too_close_to_tell": 5}, "mean_difference": -21.0, "mean_absolute_difference_as_percent_of_the_mean_size": 21.0, "mean_absolute_difference_in_changes_between_members_as_percent_of_their_mean_size": 6.3}, "r²SCAN-D4 against ωB97M-V": {"on_each_member's_sign": {"agree": 10, "disagree": 0}, "on_each_pair's_order": {"agree": 41, "disagree": 0, "too_close_to_tell": 4}, "mean_difference": -21.0, "mean_absolute_difference_as_percent_of_the_mean_size": 21.0, "mean_absolute_difference_in_changes_between_members_as_percent_of_their_mean_size": 8.4}}}]}